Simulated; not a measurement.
{"formula": "Ca6Rh5O15", "space_group": "R32", "property": "magnetic ground state among collinear orders", "method": {"name": "r²SCAN", "program": "dft", "known_error": "On insulators without a U in our tests, it told rightly whether a magnet has a net moment or is an antiferromagnet in 124 of 135, missed measured ordered moments by 0.4 μB on average, and gave an order to 9 of 22 that really have none. Its competing phases and elements may have used any of our builds. Put on one zero, their energies agreed within 0.13 meV per atom in nine of ten, but about one magnetic run in fifty ended in another state."}, "notes": ["The moments are spins alone, and a site's is that within a sphere whose radius is about 0.4 of its atom's shortest bond. That holds only a third to three quarters of a 4d or 5d ion's spin.", "A label such as Rh1 counts that element's sites, in the structure's order."], "caution": "Some of these results are doubtful; see the notes after them.", "values": {"magnetic_order": "antiferromagnetic", "kind_of_order_is_decided_in_this_method": false, "net_moment_μB_per_formula_unit": 0.0, "site_moments_μB": {"Rh1": [0.53, -0.53], "Rh2": [0.41, -0.41], "Rh3": [0.22, -0.22], "O2": [0.03, -0.03], "O3": [0.11, -0.11, 0.07, -0.07, 0.02, -0.02]}, "list_of_orders": [{"order": "the ground state's order (spins opposed in none of the Rh1–Rh2 pairs at 2.58 Å, none of the Rh2–Rh3 pairs at 2.59 Å, all of the Rh3–Rh3 pairs at 2.60 Å, none of the Rh1–Rh3 pairs at 5.17 Å and 1/3 of the Rh2–Rh2 pairs at 5.43 Å)", "energy_meV_per_magnetic_atom": -12.7}, {"order": "spins opposed in half of the Rh1–Rh2 pairs at 2.58 Å, none of the Rh2–Rh3 pairs at 2.59 Å, all of the Rh1–Rh3 pairs at 5.17 Å and all of the Rh2–Rh2 pairs at 5.43 Å (0.3 μB on only 4/5 of the Rh)", "energy_meV_per_magnetic_atom": -5.1}, {"order": "spins opposed in none of the Rh1–Rh2 pairs at 2.58 Å, none of the Rh2–Rh3 pairs at 2.59 Å, all of the Rh3–Rh3 pairs at 2.60 Å, none of the Rh1–Rh3 pairs at 5.17 Å and all of the Rh2–Rh2 pairs at 5.43 Å", "energy_meV_per_magnetic_atom": -3.7}, {"order": "parallel spins (0.2 to 0.5 μB on Rh)", "energy_meV_per_magnetic_atom": 0}]}, "structure": {"cell": {"a": 9.256, "c": 13.039}, "sites": [["Ca", "9d", 0.6494, 0, 0], ["Ca", "9e", 0.3109, 0, 0.5], ["Rh", "3a", 0, 0, 0], ["Rh", "6c", 0, 0, 0.2021], ["Rh", "6c", 0, 0, 0.3983], ["O", "9e", 0.8344, 0, 0.5], ["O", "18f", 0.0271, 0.1841, 0.7], ["O", "18f", 0.0613, 0.8767, 0.1018]], "relaxed_in": "r²SCAN", "starting_structure": "a guess, made by putting other elements into another crystal's structure, and relaxing or resizing it with learned potentials"}, "ground_state": {"method": "r²SCAN", "program": "dft", "energy_above_hull_meV_per_atom": 79}, "notes_on_the_results": {"notes": ["By their coarse meshes of k-points, the list's energies can be several meV off.", "The magnetic order is undecided, since the states that were compared may fill their orbitals differently. The values are for the one that ends lowest. Spins are parallel out to 5.27 Å, and opposed in 1/3 of the Rh2–Rh2 pairs at 5.42 Å and in 1/3 of the Rh1–Rh2 pairs at 5.61 Å. That leaves out the Rh atoms with smaller moments. The spins form (101) layers 1.4 to 4.1 Å apart, three up and three down.", "This is the lowest state found from 29 collinear starts. The list's distances and energies, per magnetic atom, are from rougher runs with fewer k-points, on the structure relaxed from parallel spins. With the two compared states relaxed and with the full k-points, this state lies 46 meV per magnetic atom below parallel spins. The list leaves out further states, from +2.0 up. The atoms that count as magnetic here are 3/5 of the Rh.", "The starting structure's symmetry leaves electrons in a partly filled degenerate level, which this order's lower symmetry splits. Parallel spins weren't found with it split alike, so the difference between the two isn't a coupling of spins alone.", "In its magnetic order, a distortion strains the crystal by up to 0.3% and shifts atoms by up to 0.03 Å, which is averaged out in the structure that is given. Before that averaging, Rh1 has 6 O (2 at 1.98, 2 at 2.01 and 2 at 2.04 Å).", "Without a U, the gap in r²SCAN of a compound with moments on an open d shell can be several times too narrow.", "The ground state leaves out spin–orbit coupling, which is strong on Rh, and can change or remove the moments, and with them the order and any gap."]}}